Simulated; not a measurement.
{"reaction": "GeCl4 + CH3OH → GeCl3OCH3 + HCl", "what": "Protolysis in the gas: the CH3O of CH3OH takes the place of Cl on Ge, and that leaves with its H.", "about": "One reaction of two uncharged molecules in the gas. The first is a precursor for atomic layer or chemical vapour deposition, a fragment of one or the product of its earlier exchanges, and the other a co-reactant, etchant, by-product or radical that it may meet. Such reactions run where doses overlap, and are only analogues of those on a surface. The reaction was listed by rule, so the same pair may react faster in another way, and its molecules may never have been made. Each is taken as a monomer, though some, such as BH3 and many of Al's, dimerise. Formulas show which atoms are joined, and no multiple bonds.", "method": {"program": "PySCF 2.15.1, in Gaussian basis sets with density fitting. Elements beyond Kr have scalar-relativistic core potentials, and lighter ones no relativity.", "search": "The learned potential OrbMol-v2 searched each molecule's shapes, conformers and spins. It sought the path from random guesses with the bonds half made, and by drawing the free molecules together, and followed each saddle down on both sides. Isomers of one complex are taken to interconvert freely.", "structures": "The lowest few forms of each molecule and the lowest path's saddles were relaxed in ωB97X-D3(BJ), in def2-TZVP with def2-SVP on C and H. So were that path's intermediates, and the reactants' complex and the deepest one where the potential binds them by over 34 kJ/mol, in one whole spin. That functional also gave the harmonic vibrations (by finite differences), the dipoles, the Mayer bond orders and the Hirshfeld charges, whose free atoms are spherical, spin-restricted Hartree–Fock ones.", "energies": "Single points on those structures in def2-TZVPD, with no counterpoise correction. ωB97M-V is the main method, and each molecule has the spin that is lowest in it. Open shells are unrestricted, and so is a singlet saddle, pair's complex or molecule with a partly filled d shell, where ωB97X-D3(BJ) finds that lower. Those states were tested for stability only in that functional, from which the others start. The d⁰ molecules of Cr, Ru and Os were tested too, unless a doubt says otherwise, but are taken as open shells only where all four functionals prefer that by 8 kJ/mol or more, since exact exchange favours it. Other singlet molecules are restricted and untested. r²SCAN has no exact exchange, and usually puts barriers too low. Spin–orbit coupling is left out, but for the levels of free O, OH and halogen atoms, which are from separate first-order PBE0 runs in our DFT code.", "CCSD(T)": "On restricted Hartree–Fock orbitals with a frozen core, in def2-TZVPP, plus MP2's change on going to def2-QZVPP. It isn't extrapolated to a complete basis. Transition metals' outer s and p shells, and the d shells of Ga to Br and In to I, are correlated in these valence bases with no counterpoise correction, which overbinds their saddles and complexes (by up to 26 kJ/mol, or 39%, in a few tests in MP2).", "thermal_terms": "Ideal gases at 1 bar, of rigid rotors with unscaled harmonic vibrations, each in one conformer. The entropy of modes under about 100 cm⁻¹ is damped by Grimme's formula. All the methods share these terms.", "rates": "Transition-state theory from the free reactants over each saddle, with Eckart's tunnelling. That is in series with their meeting, as hard spheres 5 Å across, and with the products' parting, by detailed balance with such a meeting (or for a single product, with its falling apart at kT/h). They're forward rates, in the limit of high pressure, with any complex in a steady state. An error of 10 kJ/mol changes one eightfold at 300 °C. The shared entropies' error can be tenfold too, and isn't in the spread."}, "known_errors": ["Against measurements on small molecules, ωB97M-V missed three of our five marks. Its reaction enthalpies are off by 7 kJ/mol on average (8%) in 27 cases with no transition metal, which passed, and by 20 (24%) in 14 with one, which missed. Its 16 rates of abstraction are off threefold on average, which passed. Its 12 other rates are off twentyfold, and their changes between like cases by 106%, which missed. The worst are its only two of transition metals: Ti(NMe2)4 with NH3 is ten million times too slow, for no known reason, and Fe(CO)4 with H2, which changes spin, 20,000 times too fast. Its 20 activation energies are off by 7 kJ/mol (42%), which missed. In that order CCSD(T), which lacks that Ti case, is off by 6%, 16%, elevenfold, eightfold and 21%. Four more cases have no calculated rate. Nearly all the rates are of silanes and germanes, and none is of Mo, W, Ru, Rh or Ir, nor of an exchange between centres, a silylation, an addition to an oxo or a transfer of O.", "In 47 random cases with a rate, most of them small, a separate search from other random starts gave one over ten times higher in 1 (2%), by 300,000 times, and over ten times lower in 2.", "DFT refines only the potential's lowest saddle for a stage, unless that fails. "], "molecules": {"GeCl4": {"spin": "singlet", "reacting_bonds": ["Ge–Cl 2.11 Å, order 1.12"], "charges_e": ["Ge +0.42"], "dipole_D": 0.0, "symmetry_number": 12}, "CH3OH": {"spin": "singlet", "reacting_bonds": ["H–O 0.96 Å, order 0.98"], "dipole_D": 1.78, "symmetry_number": 1}, "GeCl3OCH3": {"spin": "singlet", "reacting_bonds": ["Ge–O 1.74 Å, order 1.12"], "charges_e": ["Ge +0.48"], "dipole_D": 1.75, "symmetry_number": 1}, "HCl": {"spin": "singlet", "reacting_bonds": ["H–Cl 1.28 Å, order 0.99"], "dipole_D": 1.26, "symmetry_number": 1}}, "reaction_enthalpy_at_298_K_kJ_mol": {"ωB97M-V": 15.5, "PW6B95-D3(BJ)": 19.3, "PBE0-D3(BJ)": 21.2, "r²SCAN-D4": 14.5, "CCSD(T)": 10.0, "range": "11.2 kJ/mol, 70% of their mean size", "signs": "agree"}, "of_which_zero_point_kJ_mol": -9.4, "reaction_entropy_at_298_K_J_mol_K": -0.4, "ωB97M-V_reaction_free_energy_at_1_bar_kJ_mol": {"100 °C": 15.9, "200 °C": 16.4, "300 °C": 16.7, "400 °C": 17.1}, "paths": [{"whole_spin": "singlet", "tries": 192, "path": "The lowest found. A lower one may exist.", "stages": [{"saddle_between": "the reactants' complex and the products' complex, by descents in DFT", "imaginary_mode_cm-1": "324i", "enthalpy_over_the_free_reactants_at_298_K_kJ_mol": {"ωB97M-V": 66.3, "PW6B95-D3(BJ)": 70.6, "PBE0-D3(BJ)": 62.7, "r²SCAN-D4": 54.3, "CCSD(T)": 70.3, "range": "16.3 kJ/mol, 25% of their mean size", "signs": "agree"}, "of_which_zero_point_kJ_mol": -3.9, "entropy_at_298_K_J_mol_K": -152.6, "parting": ["Ge–Cl 2.73 Å, order 0.43", "H–O 1.13 Å, order 0.53"], "forming": ["Ge–O 1.87 Å, order 0.74", "H–Cl 1.62 Å, order 0.46"], "charge_on_the_first_reactants_atoms_e": -0.18, "structure_Å": "Cl 0.00 0.00 0.00; Ge 1.03 1.31 1.28; Cl 2.41 -0.89 2.13; Cl 2.90 2.08 0.73; Cl -0.22 3.06 1.25; C -0.52 0.75 3.64; H -0.40 0.56 4.72; H -1.11 1.66 3.48; H -1.00 -0.11 3.15; O 0.80 0.96 3.10; H 1.47 0.04 3.06"}]}], "rates": {"°C": [100, 200, 300, 400], "log10_rate_constant_cm3_per_molecule_and_s": {"ωB97M-V": [-23.7, -21.6, -20.3, -19.3], "PW6B95-D3(BJ)": [-24.3, -22.1, -20.7, -19.6], "PBE0-D3(BJ)": [-23.2, -21.2, -19.9, -19.0], "r²SCAN-D4": [-22.0, -20.3, -19.2, -18.3], "CCSD(T)": [-24.3, -22.1, -20.6, -19.6], "range": [2.3, 1.8, 1.5, 1.3]}, "ωB97M-V_log10_chance_per_collision": [-14.3, -12.3, -11.0, -10.0], "ωB97M-V_limited_at_300_°C_by": "a saddle", "ωB97M-V_tunnelling_factor_at_the_highest_saddle": [1.1, 1.0, 1.0, 1.0]}, "run_times": ["search over shapes, conformers and spins, with the learned potential OrbMol-v2, 4 runs (2 to 9 atoms): 10 to 20 s each on 4 vCPUs (AMD EPYC).", "ωB97X-D3(BJ) relaxations and vibrations, and single points in four functionals, in PySCF, 2 runs (5 to 9 atoms): 176 to 329 s each on 8 vCPUs (AMD EPYC).", "ωB97X-D3(BJ) relaxations and vibrations, and single points in four functionals, in PySCF, 2 runs (2 to 6 atoms): 8 to 31 s each on 4 vCPUs (AMD EPYC).", "search for a reaction's path, with the learned potential OrbMol-v2, 2 runs (11 atoms): 211 to 254 s each on 16 vCPUs (AMD EPYC, Intel Xeon).", "ωB97X-D3(BJ) saddle search and vibrations, and single points in four functionals, in PySCF (11 atoms): 1,685 s on 8 vCPUs (AMD EPYC).", "CCSD(T) in a triple-zeta basis, and MP2 in that and a quadruple-zeta one, in PySCF, 2 runs (9 to 11 atoms): 840 to 1,336 s each on 16 vCPUs (AMD EPYC, Intel Xeon).", "CCSD(T) in a triple-zeta basis, and MP2 in that and a quadruple-zeta one, in PySCF (5 atoms): 247 s on 8 vCPUs (AMD EPYC).", "CCSD(T) in a triple-zeta basis, and MP2 in that and a quadruple-zeta one, in PySCF, 2 runs (2 to 6 atoms): 4 to 21 s each on 4 vCPUs (AMD EPYC)."]}